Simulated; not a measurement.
{"formula": "Fr3Br2F", "space_group": "Cmcm", "property": "Bader charges", "method": {"name": "r²SCAN+rVV10, with Bader's analysis of the density", "program": "our DFT code", "known_error": "In our tests on over 100 crystals, our DFT code's and VASP's mean charges of an element differed by 0.01 e in the median, and by about 0.3 e at most, in perchlorates, where our DFT code's match a calculation with all the electrons."}, "notes": ["A Bader charge is not an oxidation state: in a salt it's usually smaller, and in an alloy it also counts how the atoms share the space.", "Our own script averages the atoms' charges, and gives any maximum of the density on a bond between two like atoms of a non-metal or metalloid to those atoms.", "The values leave out spin–orbit coupling.", "The remaining notes are on the crystal's structure and ground state.", "Nearly all the compounds of Fr from which the hull is built are copies of like elements' compounds, so a missing competing phase is likelier than usual.", "The gap of a halide in r²SCAN+rVV10 is typically 25 to 35% too narrow, by our tests.", "With spin–orbit coupling a gap in r²SCAN+rVV10 is usually too narrow, so it needn't be nearer the real one than the gap without."], "structure": {"cell": {"a": 4.645, "b": 25.564, "c": 8.347}, "sites": [["Fr", "4c", 0, 0.2181, 0.25], ["Fr", "8f", 0, 0.4177, 0.0102], ["Br", "4c", 0, 0.0064, 0.25], ["Br", "4c", 0, 0.831, 0.25], ["F", "4c", 0, 0.6539, 0.25]], "relaxed_in": "r²SCAN+rVV10", "starting_structure": "a guess, made by putting other elements into another crystal's structure, with its cell estimated from like compounds, by learned potentials and a fit to DFT's volumes"}, "values": {"mean_charges_e": {"Fr": 0.86, "Br": -0.84, "F": -0.9}, "mean_basin_volumes_Å3": {"Fr": 43.6, "Br": 45.4, "F": 19.5}}, "ground_state": {"method": "r²SCAN+rVV10", "program": "our DFT code", "energy_above_hull_meV_per_atom": 54, "magnetic_order": "none"}, "notes_on_the_results": {"notes": ["The basins leave out 3% of the cell, where the density is under 0.001 electrons per bohr³."]}, "run_times": {"this_property": ["Our DFT code, r²SCAN+rVV10 single point with Bader charges (12 atoms, 135 k-points): 22 s on 16 vCPUs (Intel Xeon)."]}}